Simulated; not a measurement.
{"formula": "Sc3AgGa5", "space_group": "P-62m", "property": "orbital make-up of the electronic states", "method": {"name": "r²SCAN, with Löwdin's projections of the states", "program": "our DFT code", "known_error": "In our tests on 61 crystals, our DFT code and VASP agreed within 0.05 eV on a centre and 1 point on a share nine times in ten, but another choice of orbitals often changes a share by 10 to 60% of itself, and typically moves a centre by 0.1 eV, or by 0.3 for an early metal's d and 0.7 for a metal's p."}, "notes": ["Our DFT code projects the states on free atoms' orbitals, made orthogonal by Löwdin's method, and our own script averages over energy, so counts and shares are approximate.", "A shell's centre is the mean energy of the middle 80% of its filled states, over all its element's atoms, and its marks are the means around their 10% and 90% points. Its count includes its share of the bonds, so a formally empty shell has one too.", "Energies are from the Fermi level, and states are counted down to −12 eV, or −17 for Sc 3d, Ga 4s and Ga 4p. A shell may have gaps between its marks, so its centre is a mean and needn't be a level. Weight in a distant band can pull a mark far out, and the centre too.", "Densities of states are of both spins, and are converged to about 5%, except beside narrow peaks and in dips. Those at the Fermi level are averaged over about 0.1 eV, so beside a steep edge they take in its tail.", "The rest of the states lies in shells that aren't named, such as most elements' outer s, or in no orbital, as between the atoms. Most metals' empty p shells aren't projected on, so their neighbours' counts and shares take in part of that weight.", "The d shell of Sc is wide enough to take in part of the neighbours' states, so its weight in the filled states and at the Fermi level can be too high."], "values": {"filled_shells": {"Sc 3d": {"electrons_per_atom": 1.9, "centre_eV": -2.06, "lower_mark_eV": -6.2, "upper_mark_eV": -0.3}, "Ag 4d": {"electrons_per_atom": 9.6, "centre_eV": -6.28, "lower_mark_eV": -7.0, "upper_mark_eV": -5.3}, "Ga 4s": {"electrons_per_atom": 1.1, "centre_eV": -7.38, "lower_mark_eV": -10.1, "upper_mark_eV": -3.2}, "Ga 4p": {"electrons_per_atom": 2.5, "centre_eV": -3.52, "lower_mark_eV": -8.0, "upper_mark_eV": -1.2}}, "states_at_the_fermi_level_per_eV_per_atom": 0.45, "mean_states_per_eV_per_atom_in_ranges_from_the_fermi_level": {"−1.5 to 0 eV": 0.35, "−0.3 to 0 eV": 0.35, "0 to 0.3 eV": 0.43, "0 to 1.5 eV": 0.65}, "shares_at_the_fermi_level_percent": {"Sc 3d": 54, "Ga 4p": 26, "Ga 4s": 12, "Ag 4d": 3, "the rest": 5}, "states_at_the_fermi_level_per_eV_per_atom_of_its_element": {"Sc 3d": 0.73, "Ag 4d": 0.12, "Ga 4s": 0.093, "Ga 4p": 0.21}}, "structure": {"cell": {"a": 6.668, "c": 4.158}, "sites": [["Sc", "3f", 0.4294, 0, 0], ["Ag", "1a", 0, 0, 0], ["Ga", "2d", "1/3", "2/3", 0.5], ["Ga", "3g", 0.748, 0, 0.5]], "relaxed_in": "r²SCAN", "starting_structure": "a guess, made by putting other elements into another crystal's structure, and relaxing or resizing it with learned potentials"}, "ground_state": {"method": "r²SCAN", "program": "our DFT code", "energy_above_hull_meV_per_atom": 0, "magnetic_order": "none"}, "notes_on_the_results": {"notes": ["Within 1.5 eV of the Fermi level the density of states, per eV and atom and averaged over about 0.1 eV, is highest (0.98) at +0.85 eV. Within 1.5 eV of the Fermi level it is lowest (0.14) at −0.50 eV."]}, "run_times": {"this_property": ["Our DFT code, r²SCAN single point with density of states (9 atoms, 324 k-points, 2,304-point k-mesh for the density of states): 25 s on 16 vCPUs (AMD EPYC)."]}}